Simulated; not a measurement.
{"reaction": "AlH(CH3)2 + SiH2Cl2 → AlH(SiHCl2)(CH3) + CH4", "what": "Silylation in the gas: the SiHCl2 of SiH2Cl2 takes the place of CH3 on Al, and that leaves with its H.", "about": "One reaction of two uncharged molecules in the gas. The first is a precursor for atomic layer or chemical vapour deposition, a fragment of one or the product of its earlier exchanges, and the other a co-reactant, etchant, by-product or radical that it may meet. Such reactions run where doses overlap, and are only analogues of those on a surface. The reaction was listed by rule, so the same pair may react faster in another way, and its molecules may never have been made. Each is taken as a monomer, though some, such as BH3 and many of Al's, dimerise. Formulas show which atoms are joined, and no multiple bonds.", "method": {"program": "PySCF 2.15.1, in Gaussian basis sets with density fitting. Elements beyond Kr have scalar-relativistic core potentials, and lighter ones no relativity.", "search": "The learned potential OrbMol-v2 searched each molecule's shapes, conformers and spins. It sought the path from random guesses with the bonds half made, and by drawing the free molecules together, and followed each saddle down on both sides. Isomers of one complex are taken to interconvert freely.", "structures": "The lowest few forms of each molecule and the lowest path's saddles were relaxed in ωB97X-D3(BJ), in def2-TZVP with def2-SVP on C and H. So were that path's intermediates, and the reactants' complex and the deepest one where the potential binds them by over 34 kJ/mol, in one whole spin. That functional also gave the harmonic vibrations (by finite differences), the dipoles, the Mayer bond orders and the Hirshfeld charges, whose free atoms are spherical, spin-restricted Hartree–Fock ones.", "energies": "Single points on those structures in def2-TZVPD, with no counterpoise correction. ωB97M-V is the main method, and each molecule has the spin that is lowest in it. Open shells are unrestricted, and so is a singlet saddle, pair's complex or molecule with a partly filled d shell, where ωB97X-D3(BJ) finds that lower. Those states were tested for stability only in that functional, from which the others start. The d⁰ molecules of Cr, Ru and Os were tested too, unless a doubt says otherwise, but are taken as open shells only where all four functionals prefer that by 8 kJ/mol or more, since exact exchange favours it. Other singlet molecules are restricted and untested. r²SCAN has no exact exchange, and usually puts barriers too low. Spin–orbit coupling is left out, but for the levels of free O, OH and halogen atoms, which are from separate first-order PBE0 runs in our DFT code.", "CCSD(T)": "On restricted Hartree–Fock orbitals with a frozen core, in def2-TZVPP, plus MP2's change on going to def2-QZVPP. It isn't extrapolated to a complete basis. Transition metals' outer s and p shells, and the d shells of Ga to Br and In to I, are correlated in these valence bases with no counterpoise correction, which overbinds their saddles and complexes (by up to 26 kJ/mol, or 39%, in a few tests in MP2).", "thermal_terms": "Ideal gases at 1 bar, of rigid rotors with unscaled harmonic vibrations, each in one conformer. The entropy of modes under about 100 cm⁻¹ is damped by Grimme's formula. All the methods share these terms.", "rates": "Transition-state theory from the free reactants over each saddle, with Eckart's tunnelling. That is in series with their meeting, as hard spheres 5 Å across, and with the products' parting, by detailed balance with such a meeting (or for a single product, with its falling apart at kT/h). They're forward rates, in the limit of high pressure, with any complex in a steady state. An error of 10 kJ/mol changes one eightfold at 300 °C. The shared entropies' error can be tenfold too, and isn't in the spread."}, "known_errors": ["Against measurements on small molecules, ωB97M-V missed three of our five marks. Its reaction enthalpies are off by 7 kJ/mol on average (8%) in 27 cases with no transition metal, which passed, and by 20 (24%) in 14 with one, which missed. Its 16 rates of abstraction are off threefold on average, which passed. Its 12 other rates are off twentyfold, and their changes between like cases by 106%, which missed. The worst are its only two of transition metals: Ti(NMe2)4 with NH3 is ten million times too slow, for no known reason, and Fe(CO)4 with H2, which changes spin, 20,000 times too fast. Its 20 activation energies are off by 7 kJ/mol (42%), which missed. In that order CCSD(T), which lacks that Ti case, is off by 6%, 16%, elevenfold, eightfold and 21%. Four more cases have no calculated rate. Nearly all the rates are of silanes and germanes, and none is of Mo, W, Ru, Rh or Ir, nor of an exchange between centres, a silylation, an addition to an oxo or a transfer of O.", "In 47 random cases with a rate, most of them small, a separate search from other random starts gave one over ten times higher in 1 (2%), by 300,000 times, and over ten times lower in 2.", "DFT refines only the potential's lowest saddle for a stage, unless that fails. "], "molecules": {"AlH(CH3)2": {"spin": "singlet", "reacting_bonds": ["Al–C 1.95 Å, order 1.06"], "charges_e": ["Al +0.55"], "dipole_D": 0.75, "symmetry_number": 2}, "SiH2Cl2": {"spin": "singlet", "reacting_bonds": ["H–Si 1.47 Å, order 0.94"], "dipole_D": 1.23, "symmetry_number": 2}, "AlH(SiHCl2)(CH3)": {"spin": "singlet", "reacting_bonds": ["Al–Si 2.44 Å, order 0.83"], "charges_e": ["Al +0.47"], "dipole_D": 2.17, "symmetry_number": 1}, "CH4": {"spin": "singlet", "reacting_bonds": ["H–C 1.10 Å, order 1.00"], "dipole_D": 0.0, "symmetry_number": 12}}, "reaction_enthalpy_at_298_K_kJ_mol": {"ωB97M-V": 1.7, "PW6B95-D3(BJ)": -10.2, "PBE0-D3(BJ)": -14.2, "r²SCAN-D4": -6.4, "CCSD(T)": -3.0, "range": "15.9 kJ/mol, of values near zero", "signs": "too near zero to tell"}, "of_which_zero_point_kJ_mol": 5.0, "reaction_entropy_at_298_K_J_mol_K": -5.9, "ωB97M-V_reaction_free_energy_at_1_bar_kJ_mol": {"100 °C": 4.4, "200 °C": 5.8, "300 °C": 7.4, "400 °C": 9.1}, "paths": [{"whole_spin": "singlet", "tries": 128, "path": "The lowest found. A lower one may exist.", "stages": [{"saddle_between": "the reactants' complex and the products' complex, by descents on the potential, whose saddle is like this one", "imaginary_mode_cm-1": "1353i", "enthalpy_over_the_free_reactants_at_298_K_kJ_mol": {"ωB97M-V": 131.1, "PW6B95-D3(BJ)": 115.2, "PBE0-D3(BJ)": 98.4, "r²SCAN-D4": 97.5, "CCSD(T)": 133.2, "range": "35.7 kJ/mol, 31% of their mean size", "signs": "agree"}, "of_which_zero_point_kJ_mol": 1.9, "entropy_at_298_K_J_mol_K": -161.1, "parting": ["Al–C 2.10 Å, order 0.68", "H–Si 1.83 Å, order 0.40"], "forming": ["Al–Si 2.63 Å, order 0.39", "H–C 1.51 Å, order 0.31"], "other_bonds_between_the_two": ["Al–H 1.66 Å, order 0.28"], "charge_on_the_first_reactants_atoms_e": 0.06, "structure_Å": "Al 0.00 0.00 0.00; C 1.47 1.28 0.04; H 1.38 2.01 -0.78; H 1.47 1.84 0.99; H 2.45 0.79 -0.06; C -1.80 0.85 0.69; H -1.76 1.59 1.50; H -2.69 0.21 0.80; H -1.91 1.41 -0.25; H -0.31 -1.20 -0.97; Cl -1.13 -2.56 2.96; Si 0.28 -1.20 2.33; H -0.87 -0.11 1.41; H 1.53 -1.97 2.10; Cl 0.68 0.10 3.88"}], "lowest_complexes_found": [{"what": "the reactants' complex", "enthalpy_over_the_free_reactants_at_298_K_kJ_mol": {"ωB97M-V": -30.6, "PW6B95-D3(BJ)": -34.5, "PBE0-D3(BJ)": -36.4, "r²SCAN-D4": -33.2, "range": "5.8 kJ/mol, 17% of their mean size", "signs": "agree"}, "entropy_at_298_K_J_mol_K": -152.9, "parting": ["Al–C 1.95 Å, order 1.08", "H–Si 1.47 Å, order 0.95"], "forming": ["Al–Si 3.19 Å, order 0.10", "H–C 3.90 Å, order 0.00"], "other_bonds_between_the_two": ["Al–Cl 2.50 Å, order 0.34", "H–Si 2.33 Å, order 0.16"], "charge_on_the_first_reactants_atoms_e": -0.13}]}], "rates": {"°C": [100, 200, 300, 400], "log10_rate_constant_cm3_per_molecule_and_s": {"ωB97M-V": [-32.6, -28.9, -26.3, -24.5], "PW6B95-D3(BJ)": [-30.4, -27.1, -24.9, -23.3], "PBE0-D3(BJ)": [-28.1, -25.3, -23.4, -22.0], "r²SCAN-D4": [-27.9, -25.2, -23.3, -21.9], "CCSD(T)": [-32.9, -29.1, -26.5, -24.7], "range": [5.0, 3.9, 3.2, 2.8]}, "ωB97M-V_log10_chance_per_collision": [-23.2, -19.5, -17.0, -15.2], "ωB97M-V_limited_at_300_°C_by": "a saddle", "ωB97M-V_tunnelling_factor_at_the_highest_saddle": [4.3, 2.3, 1.7, 1.5]}, "run_times": ["search over shapes, conformers and spins, with the learned potential OrbMol-v2, 4 runs (5 to 10 atoms): 9 to 26 s each on 4 vCPUs (AMD EPYC, Intel Xeon).", "ωB97X-D3(BJ) relaxations and vibrations, and single points in four functionals, in PySCF, 3 runs (5 to 10 atoms): 15 to 106 s each on 4 vCPUs (AMD EPYC).", "ωB97X-D3(BJ) relaxations and vibrations, and single points in four functionals, in PySCF (10 atoms): 386 s on 8 vCPUs (Intel Xeon).", "search for a reaction's path, with the learned potential OrbMol-v2, 2 runs (15 atoms): 294 to 372 s each on 16 vCPUs (AMD EPYC).", "ωB97X-D3(BJ) saddle search and vibrations, and single points in four functionals, in PySCF (15 atoms): 561 s on 8 vCPUs (AMD EPYC).", "ωB97X-D3(BJ) relaxation of a complex, its vibrations, and single points in four functionals, in PySCF (15 atoms): 526 s on 8 vCPUs (AMD EPYC).", "CCSD(T) in a triple-zeta basis, and MP2 in that and a quadruple-zeta one, in PySCF (15 atoms): 1,476 s on 16 vCPUs (AMD EPYC).", "CCSD(T) in a triple-zeta basis, and MP2 in that and a quadruple-zeta one, in PySCF, 3 runs (5 to 10 atoms): 7 to 158 s each on 4 vCPUs (AMD EPYC).", "CCSD(T) in a triple-zeta basis, and MP2 in that and a quadruple-zeta one, in PySCF (10 atoms): 333 s on 8 vCPUs (AMD EPYC)."]}